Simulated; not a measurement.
{"formula": "LaPd2GaGe", "space_group": "P4/nmm", "property": "plasma frequency and Fermi velocity", "method": {"name": "r²SCAN", "program": "The DFT code and BoltzTraP2 26.3.1", "known_error": "In our tests on 28 metals, its plasma frequencies missed the measured ones by 13% in the median and were mostly too high, most of all in the magnets Fe and FeSn, at 1.7 and 2.6 times the measured."}, "notes": ["BoltzTraP2 interpolated the bands from 660 irreducible k-points. The sums over the Fermi surface are at 300 K, without spin–orbit coupling. The plasma frequency is Drude's, unscreened. All electrons are taken to have one mean free path λ, which isn't calculated. Correlations that make electrons heavier are left out."], "values": {"plasma_frequency_eV": 4.67, "rms_fermi_velocity_1e5_m_per_s": 5.0, "resistivity_times_mean_free_path_1e-16_ohm_m2": 12.0, "lowest_plasma_frequency_eV": 3.95, "highest_plasma_frequency_eV": 4.99, "resistivity_times_mean_free_path_along_best_axis_1e-16_ohm_m2": 10.3, "resistivity_times_mean_free_path_along_worst_axis_1e-16_ohm_m2": 17.7}, "structure": {"origin_choice": 2, "cell": {"a": 4.364, "c": 10.234}, "sites": [["La", "2c", 0.25, 0.25, 0.2484], ["Pd", "2a", 0.75, 0.25, 0], ["Pd", "2c", 0.25, 0.25, 0.6291], ["Ga", "2b", 0.75, 0.25, 0.5], ["Ge", "2c", 0.25, 0.25, 0.8716]], "relaxed_in": "r²SCAN", "starting_structure": "a guess, made by putting other elements into another crystal's structure, and relaxing or resizing it with learned potentials"}, "ground_state": {"method": "r²SCAN", "program": "dft", "energy_above_hull_meV_per_atom": 0, "magnetic_order": "none"}, "notes_on_the_results": {"notes": ["The plasma frequency is 4.99 eV in the ab plane and 3.95 along c, with a root mean square of 4.67. On their own k-mesh, these sums have 0.65 states per eV and atom at the Fermi level.", "The resistivity times λ is 10.3 × 10⁻¹⁶ Ω m² in the ab plane and 17.7 along c, with a harmonic mean of 12.0."]}, "run_times": {"this_property": ["r²SCAN single point with band energies (10 atoms, 256 k-points, bands at 50 k-points): 18 s on 4 vCPUs (AMD EPYC).", "r²SCAN single point with band energies, 6 runs (10 atoms, 256 k-points): from 13 s (bands at 270 k-points) to 25 s (bands at 320 k-points) on 16 vCPUs (AMD EPYC), summing to 1.9 min.", "BoltzTraP2, band interpolation and Boltzmann transport, 4 runs (10 atoms, 8 bands): from 5 s (50 irreducible k-points) to 8 s (660 irreducible k-points) on 4 vCPUs (Intel Xeon), summing to 23 s.", "Together these used 34 vCPU-minutes."]}}